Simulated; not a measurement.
{"reaction": "Ir(cod)Cp + HCOOH → Ir(HCOO)(cod) + CpH", "what": "Protolysis in the gas: the HCOO of HCOOH takes the place of Cp on Ir, and that leaves with its H.", "abbreviations": {"cod": "1,5-cyclooctadiene, C8H12", "CpH": "cyclopentadiene, C5H6", "Cp": "cyclopentadienyl, C5H5", "HCOO": "formate"}, "about": "One reaction of two uncharged molecules in the gas. The first is a precursor for atomic layer or chemical vapour deposition, a fragment of one or the product of its earlier exchanges, and the other a co-reactant, etchant, by-product or radical that it may meet. Such reactions run where doses overlap, and are only analogues of those on a surface. The reaction was listed by rule, so the same pair may react faster in another way, and its molecules may never have been made. Each is taken as a monomer, though some, such as BH3 and many of Al's, dimerise. Formulas show which atoms are joined, and no multiple bonds.", "method": {"program": "PySCF 2.15.1, in Gaussian basis sets with density fitting. Elements beyond Kr have scalar-relativistic core potentials, and lighter ones no relativity.", "search": "The learned potential OrbMol-v2 searched each molecule's shapes, conformers and spins. It sought the path from random guesses with the bonds half made, and by drawing the free molecules together, and followed each saddle down on both sides. Isomers of one complex are taken to interconvert freely.", "structures": "The lowest few forms of each molecule and the lowest path's saddles were relaxed in ωB97X-D3(BJ), in def2-TZVP with def2-SVP on C and H. So were that path's intermediates, and the reactants' complex and the deepest one where the potential binds them by over 34 kJ/mol, in one whole spin. That functional also gave the harmonic vibrations (by finite differences), the dipoles, the Mayer bond orders and the Hirshfeld charges, whose free atoms are spherical, spin-restricted Hartree–Fock ones.", "energies": "Single points on those structures in def2-TZVPD, with no counterpoise correction. ωB97M-V is the main method, and each molecule has the spin that is lowest in it. Open shells are unrestricted, and so is a singlet saddle, pair's complex or molecule with a partly filled d shell, where ωB97X-D3(BJ) finds that lower. Those states were tested for stability only in that functional, from which the others start. The d⁰ molecules of Cr, Ru and Os were tested too, unless a doubt says otherwise, but are taken as open shells only where all four functionals prefer that by 8 kJ/mol or more, since exact exchange favours it. Other singlet molecules are restricted and untested. r²SCAN has no exact exchange, and usually puts barriers too low. Spin–orbit coupling is left out, but for the levels of free O, OH and halogen atoms, which are from separate first-order PBE0 runs in our DFT code.", "thermal_terms": "Ideal gases at 1 bar, of rigid rotors with unscaled harmonic vibrations, each in one conformer. The entropy of modes under about 100 cm⁻¹ is damped by Grimme's formula. All the methods share these terms.", "rates": "Transition-state theory from the free reactants over each saddle, with Eckart's tunnelling. That is in series with their meeting, as hard spheres 5 Å across, and with the products' parting, by detailed balance with such a meeting (or for a single product, with its falling apart at kT/h). They're forward rates, in the limit of high pressure, with any complex in a steady state. An error of 10 kJ/mol changes one eightfold at 300 °C. The shared entropies' error can be tenfold too, and isn't in the spread."}, "known_errors": ["Against measurements on small molecules, ωB97M-V missed three of our five marks. Its reaction enthalpies are off by 7 kJ/mol on average (8%) in 27 cases with no transition metal, which passed, and by 20 (24%) in 14 with one, which missed. Its 16 rates of abstraction are off threefold on average, which passed. Its 12 other rates are off twentyfold, and their changes between like cases by 106%, which missed. The worst are its only two of transition metals: Ti(NMe2)4 with NH3 is ten million times too slow, for no known reason, and Fe(CO)4 with H2, which changes spin, 20,000 times too fast. Its 20 activation energies are off by 7 kJ/mol (42%), which missed. In that order CCSD(T), which lacks that Ti case, is off by 6%, 16%, elevenfold, eightfold and 21%. Four more cases have no calculated rate. Nearly all the rates are of silanes and germanes, and none is of Mo, W, Ru, Rh or Ir, nor of an exchange between centres, a silylation, an addition to an oxo or a transfer of O.", "In 47 random cases with a rate, most of them small, a separate search from other random starts gave one over ten times higher in 1 (2%), by 300,000 times, and over ten times lower in 2.", "DFT refines only the potential's lowest saddle for a stage, unless that fails. "], "molecules": {"Ir(cod)Cp": {"spin": "singlet", "reacting_bonds": ["Ir–C 2.19 Å, order 0.47; summed over that group's 5 donor atoms, 1.99"], "charges_e": ["Ir +0.19"], "dipole_D": 0.89, "symmetry_number": 1}, "HCOOH": {"spin": "singlet", "reacting_bonds": ["H–O 0.97 Å, order 0.95"], "dipole_D": 1.52, "symmetry_number": 1}, "Ir(HCOO)(cod)": {"spin": "singlet", "reacting_bonds": ["Ir–O 2.15 Å, order 0.39; summed over that group's 2 donor atoms, 0.79"], "charges_e": ["Ir +0.23"], "dipole_D": 1.42, "symmetry_number": 2}, "CpH": {"spin": "singlet", "reacting_bonds": ["H–C 1.11 Å, order 0.92"], "dipole_D": 0.49, "symmetry_number": 2}}, "reaction_enthalpy_at_298_K_kJ_mol": {"ωB97M-V": 90.6, "PBE0-D3(BJ)": 93.3, "r²SCAN-D4": 71.8, "range": "21.5 kJ/mol, 25% of their mean size", "signs": "agree"}, "of_which_zero_point_kJ_mol": -3.4, "reaction_entropy_at_298_K_J_mol_K": 4.1, "ωB97M-V_reaction_free_energy_at_1_bar_kJ_mol": {"100 °C": 89.0, "200 °C": 88.5, "300 °C": 88.0, "400 °C": 87.4}, "paths": [{"whole_spin": "singlet", "tries": 184, "path": "The lowest found. A lower one may exist.", "stages": [{"saddle_between": "the reactants' complex and the products' complex, by descents on the potential, whose saddle is like this one", "imaginary_mode_cm-1": "1578i", "enthalpy_over_the_free_reactants_at_298_K_kJ_mol": {"ωB97M-V": 107.2, "PW6B95-D3(BJ)": 101.9, "PBE0-D3(BJ)": 90.0, "r²SCAN-D4": 59.4, "range": "47.8 kJ/mol, 53% of their mean size", "signs": "agree"}, "of_which_zero_point_kJ_mol": -9.7, "entropy_at_298_K_J_mol_K": -183.9, "parting": ["Ir–C 2.26 Å, order 0.43; summed over that group's 5 donor atoms, 0.86", "H–O 1.25 Å, order 0.43"], "forming": ["Ir–O 2.12 Å, order 0.35; summed over that group's 2 donor atoms, 0.38", "H–C 1.43 Å, order 0.45"], "charge_on_the_first_reactants_atoms_e": 0.06, "structure_Å": "Ir 0.00 0.00 0.00; C -0.10 1.41 1.55; H -1.13 1.75 1.68; C 0.23 0.13 2.07; H -0.58 -0.41 2.58; C 1.61 -0.31 2.51; H 1.86 0.13 3.50; H 1.58 -1.40 2.65; C 2.69 0.04 1.46; H 3.14 1.02 1.68; H 3.51 -0.69 1.52; C 2.11 0.04 0.06; H 2.46 -0.76 -0.60; C 1.61 1.21 -0.59; H 1.68 1.22 -1.68; C 1.56 2.59 0.05; H 2.57 3.04 0.08; H 0.96 3.23 -0.61; C 0.92 2.55 1.44; H 0.41 3.50 1.64; H 1.68 2.43 2.23; C -2.80 -1.66 -1.48; H -3.21 -1.88 -2.48; C -2.02 -2.52 -0.73; H -1.71 -3.53 -1.02; C -1.63 -1.85 0.46; H -1.13 -2.31 1.31; C -2.16 -0.53 0.43; H -2.39 0.08 1.31; C -2.85 -0.37 -0.85; H -3.67 0.35 -0.97; O 0.18 -0.77 -1.97; C -0.39 -0.24 -2.94; H 0.03 -0.45 -3.95; O -1.40 0.52 -2.89; H -2.01 0.22 -1.84"}], "lowest_complexes_found": [{"what": "the reactants' complex", "enthalpy_over_the_free_reactants_at_298_K_kJ_mol": {"ωB97M-V": -36.5, "PW6B95-D3(BJ)": -34.4, "PBE0-D3(BJ)": -35.7, "r²SCAN-D4": -36.7, "range": "2.3 kJ/mol, 6% of their mean size", "signs": "agree"}, "entropy_at_298_K_J_mol_K": -162.3, "parting": ["Ir–C 2.22 Å, order 0.45; summed over that group's 5 donor atoms, 1.99", "H–O 0.99 Å, order 0.85"], "forming": ["Ir–O 3.50 Å, order 0.00", "H–C 2.65 Å, order 0.03"], "charge_on_the_first_reactants_atoms_e": 0.05}]}], "rates": {"°C": [100, 200, 300, 400], "log10_rate_constant_cm3_per_molecule_and_s": {"ωB97M-V": [-30.5, -27.3, -25.2, -23.7], "PBE0-D3(BJ)": [-28.7, -25.8, -23.9, -22.6], "r²SCAN-D4": [-24.4, -22.4, -21.1, -20.2], "range": [6.1, 4.9, 4.1, 3.5]}, "ωB97M-V_log10_chance_per_collision": [-21.0, -17.9, -15.9, -14.4], "ωB97M-V_limited_at_300_°C_by": "a saddle", "ωB97M-V_tunnelling_factor_at_the_highest_saddle": [3.9, 2.4, 1.8, 1.6]}, "doubts": ["Some of these results are doubtful; see the notes after them."], "notes_on_the_results": {"doubts": ["Ir(HCOO)(cod) didn't converge in PW6B95-D3(BJ).", "On the potential the singlet saddle's descent towards the reactants stops in a strained form, about 99 kJ/mol over them. The way between the two wasn't sought, so the barrier may be higher."]}, "run_times": ["search over shapes, conformers and spins, with the learned potential OrbMol-v2, 2 runs (25 to 31 atoms): 182 to 260 s each on 16 vCPUs (AMD EPYC).", "ωB97X-D3(BJ) relaxations and vibrations, and single points in four functionals, in PySCF, 2 runs (25 to 31 atoms): 3,531 to 3,914 s each on 16 vCPUs (AMD EPYC).", "search over shapes, conformers and spins, with the learned potential OrbMol-v2, 2 runs (5 to 11 atoms): 20 to 21 s each on 4 vCPUs (AMD EPYC).", "ωB97X-D3(BJ) relaxations and vibrations, and single points in four functionals, in PySCF, 2 runs (5 to 11 atoms): 63 to 154 s each on 4 vCPUs (AMD EPYC).", "search for a reaction's path, with the learned potential OrbMol-v2, 2 runs (36 atoms): 2,337 to 3,859 s each on 16 vCPUs (AMD EPYC).", "ωB97X-D3(BJ) saddle search and vibrations, and single points in four functionals, in PySCF (36 atoms): 7,078 s on 16 vCPUs (Intel Xeon).", "ωB97X-D3(BJ) relaxation of a complex, its vibrations, and single points in four functionals, in PySCF (36 atoms): 11,184 s on 16 vCPUs (AMD EPYC)."]}